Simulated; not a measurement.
{"series": "Ordered monolayers: R = phenyl; bare RuAl(110); 3.19 molecules per nm²", "what_changes": "the head", "about": "These values are gathered from the members' own records, and the series may have further members that aren't given here. A pair of members is compared in the methods that have both. The methods disagree on it if two put it in opposite orders, each by more than any stated margin, and it's otherwise too close to tell if one is within that margin. Signs are counted likewise. A percentage is null where the mean size is within the margin. Agreement between methods doesn't show that they're right.", "quantities": [{"quantity": "the energy of the equation, per molecule, in eV", "methods_and_checks": ["Plane-wave PAW DFT in VASP 6.6.1, at 0 K with no vibrations. rev-vdW-DF2 relaxed the structures, and r²SCAN+rVV10, optB88-vdW and BEEF-vdW are single points on those. These calculations missed our marks against measured monolayers, as their changes of work function are off by 69 to 87%, mostly too negative, and their energies are unchecked. A second, harder search of 55 random layers found a packing over 0.1 eV lower for 3 of them, by up to 0.3 eV (16%). It moved their changes of work function, which depend strongly on the packing, by about 0.14 eV (12%) on average, and by up to 1.6 eV."], "members": [{"member": "R–COOH → RCOO* + ½ H₂", "note": "A carboxylate has bent over, and binds through its carbon too, with two single C–O bonds. Its dipole is unlike the upright form's. A ring has leant over, and binds the metal through its own carbons, so its values are unlike an upright layer's, which in BEEF-vdW is often the lower.", "rev-vdW-DF2": -1.82, "r²SCAN+rVV10": -1.95, "optB88-vdW": -1.83, "BEEF-vdW": -1.0}, {"member": "R–C≡CH → RCC* + ½ H₂", "note": "A ring has leant over, and binds the metal through its own carbons, so its values are unlike an upright layer's, which in BEEF-vdW is often the lower.", "rev-vdW-DF2": -2.66, "r²SCAN+rVV10": -2.91, "optB88-vdW": -2.43, "BEEF-vdW": -1.74}, {"member": "R–NH₂ → RNH₂*", "note": "A ring has leant over, and binds the metal through its own carbons, so its values are unlike an upright layer's, which in BEEF-vdW is often the lower.", "rev-vdW-DF2": -1.52, "r²SCAN+rVV10": -1.68, "optB88-vdW": -1.44, "BEEF-vdW": -0.7}, {"member": "R–OH → RO* + ½ H₂", "note": "A ring has leant over, and binds the metal through its own carbons, so its values are unlike an upright layer's, which in BEEF-vdW is often the lower.", "rev-vdW-DF2": -1.52, "r²SCAN+rVV10": -1.58, "optB88-vdW": -1.53, "BEEF-vdW": -0.87}, {"member": "R–PO(OH)₂ → RPO₃* + H₂", "note": "The molecules have pulled 1 Al a cell out of the face, so they may go on to etch it.", "rev-vdW-DF2": -2.83, "r²SCAN+rVV10": -2.9, "optB88-vdW": -3.23, "BEEF-vdW": -2.41}, {"member": "R–PO(OH)₂ → RPO₃H* + ½ H₂", "note": "A ring has leant over, and binds the metal through its own carbons, so its values are unlike an upright layer's, which in BEEF-vdW is often the lower.", "rev-vdW-DF2": -2.48, "r²SCAN+rVV10": -2.66, "optB88-vdW": -2.5, "BEEF-vdW": -1.5}, {"member": "R–SH → RS* + ½ H₂", "note": "A ring has leant over, and binds the metal through its own carbons, so its values are unlike an upright layer's, which in BEEF-vdW is often the lower.", "rev-vdW-DF2": -2.79, "r²SCAN+rVV10": -2.97, "optB88-vdW": -2.64, "BEEF-vdW": -1.97}, {"member": "R–SO₃H → RSO₃* + ½ H₂", "note": "A ring has leant over, and binds the metal through its own carbons, so its values are unlike an upright layer's, which in BEEF-vdW is often the lower.", "rev-vdW-DF2": -2.11, "r²SCAN+rVV10": -2.38, "optB88-vdW": -2.1, "BEEF-vdW": -1.19}], "agreement": {"margin": 0.1, "all methods": {"on_each_member's_sign": {"agree": 8, "disagree": 0}, "on_each_pair's_order": {"agree": 23, "disagree": 0, "too_close_to_tell": 5}}, "r²SCAN+rVV10 against rev-vdW-DF2": {"on_each_member's_sign": {"agree": 8, "disagree": 0}, "on_each_pair's_order": {"agree": 24, "disagree": 0, "too_close_to_tell": 4}, "mean_difference": -0.163, "mean_absolute_difference_as_percent_of_the_mean_size": 7.3, "mean_absolute_difference_in_changes_between_members_as_percent_of_their_mean_size": 13.8}, "optB88-vdW against rev-vdW-DF2": {"on_each_member's_sign": {"agree": 8, "disagree": 0}, "on_each_pair's_order": {"agree": 25, "disagree": 0, "too_close_to_tell": 3}, "mean_difference": 0.00375, "mean_absolute_difference_as_percent_of_the_mean_size": 5.1, "mean_absolute_difference_in_changes_between_members_as_percent_of_their_mean_size": 30.1}, "BEEF-vdW against rev-vdW-DF2": {"on_each_member's_sign": {"agree": 8, "disagree": 0}, "on_each_pair's_order": {"agree": 26, "disagree": 0, "too_close_to_tell": 2}, "mean_difference": 0.794, "mean_absolute_difference_as_percent_of_the_mean_size": 35.8, "mean_absolute_difference_in_changes_between_members_as_percent_of_their_mean_size": 30.3}}}, {"quantity": "the change of work function, in eV", "methods_and_checks": ["Plane-wave PAW DFT in VASP 6.6.1, at 0 K with no vibrations. rev-vdW-DF2 relaxed the structures, and r²SCAN+rVV10, optB88-vdW and BEEF-vdW are single points on those. These calculations missed our marks against measured monolayers, as their changes of work function are off by 69 to 87%, mostly too negative, and their energies are unchecked. A second, harder search of 55 random layers found a packing over 0.1 eV lower for 3 of them, by up to 0.3 eV (16%). It moved their changes of work function, which depend strongly on the packing, by about 0.14 eV (12%) on average, and by up to 1.6 eV."], "members": [{"member": "R–COOH → RCOO* + ½ H₂", "note": "A carboxylate has bent over, and binds through its carbon too, with two single C–O bonds. Its dipole is unlike the upright form's. A ring has leant over, and binds the metal through its own carbons, so its values are unlike an upright layer's, which in BEEF-vdW is often the lower.", "rev-vdW-DF2": -1.14, "r²SCAN+rVV10": -1.17, "optB88-vdW": -1.09, "BEEF-vdW": -1.01}, {"member": "R–C≡CH → RCC* + ½ H₂", "note": "A ring has leant over, and binds the metal through its own carbons, so its values are unlike an upright layer's, which in BEEF-vdW is often the lower.", "rev-vdW-DF2": -1.03, "r²SCAN+rVV10": -1.08, "optB88-vdW": -0.99, "BEEF-vdW": -0.91}, {"member": "R–NH₂ → RNH₂*", "note": "A ring has leant over, and binds the metal through its own carbons, so its values are unlike an upright layer's, which in BEEF-vdW is often the lower.", "rev-vdW-DF2": -1.94, "r²SCAN+rVV10": -2.01, "optB88-vdW": -1.92, "BEEF-vdW": -1.84}, {"member": "R–OH → RO* + ½ H₂", "note": "A ring has leant over, and binds the metal through its own carbons, so its values are unlike an upright layer's, which in BEEF-vdW is often the lower.", "rev-vdW-DF2": -1.26, "r²SCAN+rVV10": -1.31, "optB88-vdW": -1.23, "BEEF-vdW": -1.14}, {"member": "R–PO(OH)₂ → RPO₃* + H₂", "note": "The molecules have pulled 1 Al a cell out of the face, so they may go on to etch it.", "rev-vdW-DF2": -1.55, "r²SCAN+rVV10": -1.59, "optB88-vdW": -1.52, "BEEF-vdW": -1.45}, {"member": "R–PO(OH)₂ → RPO₃H* + ½ H₂", "note": "A ring has leant over, and binds the metal through its own carbons, so its values are unlike an upright layer's, which in BEEF-vdW is often the lower.", "rev-vdW-DF2": -0.25, "r²SCAN+rVV10": -0.28, "optB88-vdW": -0.21, "BEEF-vdW": -0.12}, {"member": "R–SH → RS* + ½ H₂", "note": "A ring has leant over, and binds the metal through its own carbons, so its values are unlike an upright layer's, which in BEEF-vdW is often the lower.", "rev-vdW-DF2": -1.27, "r²SCAN+rVV10": -1.3, "optB88-vdW": -1.23, "BEEF-vdW": -1.14}, {"member": "R–SO₃H → RSO₃* + ½ H₂", "note": "A ring has leant over, and binds the metal through its own carbons, so its values are unlike an upright layer's, which in BEEF-vdW is often the lower.", "rev-vdW-DF2": -1.4, "r²SCAN+rVV10": -1.44, "optB88-vdW": -1.37, "BEEF-vdW": -1.26}], "agreement": {"margin": 0.3, "all methods": {"on_each_member's_sign": {"agree": 7, "disagree": 0, "too_close_to_tell": 1}, "on_each_pair's_order": {"agree": 16, "disagree": 0, "too_close_to_tell": 12}}, "r²SCAN+rVV10 against rev-vdW-DF2": {"on_each_member's_sign": {"agree": 7, "disagree": 0, "too_close_to_tell": 1}, "on_each_pair's_order": {"agree": 16, "disagree": 0, "too_close_to_tell": 12}, "mean_difference": -0.0425, "mean_absolute_difference_as_percent_of_the_mean_size": 3.5, "mean_absolute_difference_in_changes_between_members_as_percent_of_their_mean_size": 2.9}, "optB88-vdW against rev-vdW-DF2": {"on_each_member's_sign": {"agree": 7, "disagree": 0, "too_close_to_tell": 1}, "on_each_pair's_order": {"agree": 16, "disagree": 0, "too_close_to_tell": 12}, "mean_difference": 0.035, "mean_absolute_difference_as_percent_of_the_mean_size": 2.8, "mean_absolute_difference_in_changes_between_members_as_percent_of_their_mean_size": 2.0}, "BEEF-vdW against rev-vdW-DF2": {"on_each_member's_sign": {"agree": 7, "disagree": 0, "too_close_to_tell": 1}, "on_each_pair's_order": {"agree": 16, "disagree": 0, "too_close_to_tell": 12}, "mean_difference": 0.121, "mean_absolute_difference_as_percent_of_the_mean_size": 9.9, "mean_absolute_difference_in_changes_between_members_as_percent_of_their_mean_size": 3.1}}}]}